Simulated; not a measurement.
{"formula": "YAu2O4", "space_group": "C2/c", "property": "effective masses", "method": {"name": "r²SCAN without spin–orbit coupling or phonons, as the bare bands' conductivity masses, averaged over each edge's carriers at 300 K", "program": "The DFT code and BoltzTraP2 26.3.1", "known_error": "We have no test on magnets or on bands as narrow as its electrons' and holes', whose masses depend strongly on the functional, and whose real carriers often hop as small polarons."}, "notes": ["A carrier's mass is the harmonic mean over directions.", "The distance to the next band is the least at one k-point, among the states within 0.1 eV of the edge.", "Spin–orbit coupling on its heavy atoms can change the masses markedly.", "The moments are held in their order, which a real crystal may have lost at 300 K. Another order, even of nearly the same energy, can halve or double a heavy mass.", "The remaining notes are on the crystal's structure and ground state.", "r²SCAN can choose the wrong magnetic order, or give one to a crystal that really has none."], "caution": "Some of these results are doubtful; see the notes after them.", "values": {"electron_mass_mₑ": 3.3, "electron_masses_by_direction_mₑ": {"at 6° from the normal to the ab plane": 2.5, "at 6° from a": 3.8, "along b": 4.3}, "electron_density_of_states_mass_mₑ": 4.3, "effective_density_of_conduction_states_at_300_K_per_cm3": 2.2e+20, "distance_to_the_next_conduction_band_of_its_spin_eV": 0.0, "hole_mass_mₑ": 8.0, "hole_masses_by_direction_mₑ": {"at 3° from c": 4.8, "along b": 9.5, "at 3° from the normal to the bc plane": 16}, "hole_density_of_states_mass_mₑ": 9.2, "effective_density_of_valence_states_at_300_K_per_cm3": 7e+20, "distance_to_the_next_valence_band_of_its_spin_eV": 0.0}, "structure": {"cell": {"a": 8.311, "b": 10.007, "c": 5.926, "beta": 133.02}, "sites": [["Y", "4e", 0, 0.3756, 0.25], ["Au", "4a", 0, 0, 0], ["Au", "4c", 0.25, 0.25, 0], ["O", "8f", 0.1749, 0.1832, 0.2383], ["O", "8f", 0.1795, 0.4275, 0.0788]], "relaxed_in": "r²SCAN", "starting_structure": "a guess, made by putting other elements into another crystal's structure, and relaxing or resizing it with learned potentials"}, "ground_state": {"method": "r²SCAN", "program": "dft", "energy_above_hull_meV_per_atom": 35, "magnetic_order": "antiferromagnetic"}, "notes_on_the_results": {"notes": ["The gap of these bands, 0.71 eV, is well under HSE06's, 1.87, so their edges may be other states than the real ones, or have other shapes.", "The magnetic cell is twice as large as the crystal's primitive cell. That folds the bands, so the next band can be the same one, brought from another wavevector.", "The remaining notes are on the crystal's structure and ground state.", "Without a U, the gap in r²SCAN of a compound with moments on an open d shell can be several times too narrow."]}, "run_times": {"this_property": ["r²SCAN single point with band energies, 6 runs (28 atoms, 112 k-points, spin-polarised): from 30 s (bands at 1 k-point) to 2.3 min (bands at 320 k-points) on 16 vCPUs (AMD EPYC), summing to 8.2 min.", "BoltzTraP2, band interpolation and Boltzmann transport (28 atoms, 12 bands, 460 irreducible k-points): 8 s on 4 vCPUs (AMD EPYC).", "Together these used 2.2 vCPU-hours."]}}